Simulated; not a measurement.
{"material": "amorphous La₄₂Si₄₀Y₁₀Ti₈ oxide", "family": "silicate, aluminate and oxynitride glasses", "design": {"Al": 0, "Mg": 0, "Sr": 0, "La": 42, "Y": 10, "Sc": 0, "Ta": 0, "Ti": 8, "nitrogen": 0}, "nominal_atomic_percent": {"La": 15.33, "Si": 14.6, "Y": 3.65, "Ti": 2.92, "O": 63.5}, "method": "One small cell of this glass, which a learned potential quenched from the melt. r²SCAN in the DFT code relaxed the atoms without spin, in a cell whose volume the potential had set, and HSE06 was run on the result. A gap lies between a cell's highest filled and lowest empty levels at Γ, so tail and defect states count. The formation energy is from the elements' crystals and O₂ and N₂ molecules, with no correction. The quench is many orders of magnitude faster than any real melt's, and the glass has no hydrogen or pores, so a deposited film may be denser or lighter. This composition may crystallise or unmix when it is really melted.", "check_against_measurements": "None of these values has been checked against measurements.", "atoms_in_the_cell": {"La": 11, "O": 49, "Si": 11, "Ti": 3, "Y": 3}, "shows_crystalline_order": false, "formation_energy_ev_per_atom": -3.404, "r2scan_gap_ev": 3.686, "hse06_gap_ev": 5.018, "relaxation": {"converged": true, "steps": 8, "energy_change_ev": -0.181, "largest_force_left_ev_per_angstrom": 0.051}, "structure_from_the_learned_potential": {"cubic_cell_side_angstrom": 10.358, "positions_angstrom": {"La": [[7.201, 7.578, 5.701], [8.975, 0.744, 3.246], [7.471, 5.544, 9.083], [9.814, 8.693, 9.925], [7.201, 3.67, 4.985], [6.235, 1.439, 0.43], [3.462, 10.186, 8.362], [4.205, 4.717, 0.538], [6.007, 7.892, 1.922], [2.087, 7.033, 3.248], [2.655, 3.874, 6.478]], "O": [[9.992, 10.232, 1.275], [7.592, 9.88, 7.037], [0.16, 2.205, 2.037], [1.061, 8.641, 7.56], [8.163, 7.14, 0.795], [8.898, 4.083, 0.077], [2.339, 2.854, 4.212], [7.987, 7.798, 8.442], [6.112, 5.771, 4.585], [10.147, 10.202, 5.486], [7.514, 9.981, 9.801], [2.598, 5.206, 8.926], [4.32, 2.553, 1.434], [5.299, 6.81, 10.002], [2.567, 0.681, 2.12], [5.788, 3.695, 9.194], [0.094, 7.347, 1.998], [1.463, 2.178, 9.973], [8.053, 7.559, 3.337], [5.769, 6.373, 7.448], [2.212, 1.584, 7.487], [0.402, 6.581, 9.46], [4.881, 3.336, 6.632], [1.797, 4.718, 1.679], [3.426, 7.692, 8.236], [9.734, 7.676, 5.835], [7.326, 2.787, 7.245], [10.101, 0.848, 8.425], [0.451, 3.437, 7.989], [5.318, 1.302, 8.403], [1.756, 8.465, 4.979], [2.013, 9.775, 0.04], [6.608, 4.869, 1.076], [0.991, 5.834, 6.824], [6.641, 10.34, 2.432], [5.571, 8.842, 8.276], [4.541, 10.16, 0.315], [9.347, 2.625, 4.741], [8.884, 5.123, 2.47], [7.121, 0.973, 4.79], [4.438, 6.063, 2.563], [3.52, 8.487, 2.002], [4.602, 0.893, 3.98], [4.922, 3.672, 3.762], [3.369, 5.556, 4.881], [7.729, 2.696, 2.143], [5.797, 8.905, 4.387], [0.311, 5.646, 4.433], [8.607, 5.435, 6.235]], "Si": [[5.784, 2.758, 7.84], [4.984, 7.296, 8.488], [3.237, 9.82, 1.184], [4.687, 5.286, 3.986], [8.956, 6.822, 2.213], [7.989, 4.138, 1.447], [7.175, 9.229, 8.431], [0.568, 8.852, 5.975], [10.046, 6.057, 5.849], [6.005, 0.09, 3.969], [0.909, 1.955, 8.413]], "Ti": [[3.738, 2.259, 3.171], [1.033, 1.0, 1.04], [1.74, 6.746, 8.244]], "Y": [[0.73, 4.45, 10.149], [0.542, 3.787, 3.39], [8.837, 1.223, 6.63]]}}, "structure_relaxed_by_dft": {"cubic_cell_side_angstrom": 10.358, "positions_angstrom": {"La": [[7.193, 7.564, 5.706], [9.042, 0.761, 3.281], [7.438, 5.539, 9.135], [9.859, 8.737, 9.876], [7.185, 3.633, 4.922], [6.229, 1.446, 0.406], [3.494, 10.158, 8.309], [4.167, 4.721, 0.576], [6.027, 7.892, 1.909], [2.133, 7.148, 3.341], [2.577, 3.843, 6.448]], "O": [[10.019, 10.228, 1.282], [7.601, 9.913, 7.04], [0.173, 2.221, 2.006], [1.0, 8.61, 7.618], [8.238, 7.145, 0.778], [8.87, 4.052, 0.105], [2.323, 2.834, 4.152], [8.01, 7.796, 8.411], [6.098, 5.756, 4.593], [10.127, 10.223, 5.56], [7.521, 9.975, 9.793], [2.566, 5.132, 8.872], [4.336, 2.554, 1.425], [5.334, 6.789, 9.987], [2.564, 0.68, 2.069], [5.76, 3.673, 9.224], [0.132, 7.372, 2.101], [1.467, 2.198, 9.947], [8.025, 7.536, 3.318], [5.774, 6.334, 7.455], [2.201, 1.54, 7.495], [0.481, 6.589, 9.539], [4.778, 3.318, 6.677], [1.824, 4.677, 1.598], [3.426, 7.646, 8.275], [9.729, 7.685, 5.812], [7.275, 2.82, 7.233], [10.12, 0.76, 8.505], [0.348, 3.311, 7.907], [5.331, 1.295, 8.4], [1.791, 8.548, 5.083], [2.0, 9.75, 10.344], [6.623, 4.91, 1.112], [0.912, 5.826, 6.895], [6.648, 10.337, 2.406], [5.593, 8.811, 8.236], [4.514, 10.189, 0.25], [9.366, 2.638, 4.72], [8.929, 5.14, 2.48], [7.15, 0.997, 4.751], [4.416, 6.101, 2.593], [3.545, 8.526, 1.978], [4.634, 0.923, 3.977], [4.884, 3.693, 3.734], [3.352, 5.564, 4.898], [7.714, 2.744, 2.223], [5.804, 8.931, 4.387], [0.419, 5.641, 4.478], [8.591, 5.436, 6.134]], "Si": [[5.739, 2.771, 7.843], [4.99, 7.276, 8.476], [3.208, 9.818, 1.121], [4.666, 5.3, 4.003], [8.988, 6.844, 2.214], [7.993, 4.157, 1.494], [7.192, 9.218, 8.417], [0.546, 8.872, 6.031], [10.041, 6.069, 5.834], [6.039, 0.105, 3.946], [0.906, 1.893, 8.414]], "Ti": [[3.747, 2.249, 3.155], [1.016, 1.024, 1.012], [1.732, 6.714, 8.27]], "Y": [[0.71, 4.411, 10.121], [0.555, 3.838, 3.338], [8.856, 1.275, 6.699]]}}, "run_times": ["a learned potential's quench at 7 K/ps in LAMMPS, 4 melts to a run, 4 runs (400 to 403 atoms): 3,782 to 3,947 s each on 4 vCPUs (AMD EPYC).", "a learned potential's quench of 6 small cells in LAMMPS (82 atoms): 240 s on 4 vCPUs (AMD EPYC).", "r²SCAN relaxation, 6 runs (77 to 82 atoms): 48 to 94 s each on 16 vCPUs (AMD EPYC, Intel Xeon).", "r²SCAN single point, 6 runs (77 to 82 atoms): 7 to 20 s each on 16 vCPUs (AMD EPYC, Intel Xeon).", "HSE06 single point, 6 runs (77 to 82 atoms): 16 to 28 s each on 16 vCPUs (AMD EPYC, Intel Xeon)."]}